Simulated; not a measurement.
{"property": "local vibrational modes of a defect", "host": "zinc-blende CdTe", "formula": "CdTe", "defect": "F on a site of Te", "symbol": "F_Te", "charge": "+1", "space_group_of_the_host": "F-43m", "series": ["Local modes of an atom on a site of Te in zinc-blende CdTe", "Local modes of F_Te in zinc-blende CdTe, by charge", "Local modes of F_Te(+1) across hosts"], "method": "Every value is calculated by DFT, and not measured, in the plane-wave PAW program VASP 6.6.1, and is in the meta-GGA r²SCAN unless it's under another method's name. The cell has 64 sites, on the lattice of r²SCAN in our DFT code, with a shifted 2×2×2 k-mesh, a cutoff of 500 eV and the PAW files Cd_GW, F_GW_new and Te_GW. Its charge has a uniform background, and its forces no correction for that. Each run began with a rough one in PBEsol, from neutral atoms, whose mismatch in charge can set off a BRMIX warning there. The form and spin that it starts from were the lowest at this charge in HSE06, in a search of many sites, shapes and spins in our DFT code, on an earlier build, in which this charge is stable for some Fermi levels. That leaves out states whose carrier spreads into the host's bands. Such a search misses a lower form in about 4% of cases. r²SCAN relaxed that start, and moved the light atom (F#1) by ±0.02 Å along three axes. The other force constants began as the perfect supercell's in r²SCAN, with guessed springs for new bonds. Those that a local mode needs were then calculated, by further moves along it, until at least 95% of it lay along calculated moves. That analysis is by our own code. To compare methods, r²SCAN, the screened hybrid HSE06 and the GGAs PBEsol and RPBE were each set to relax the defect in a cell of 64 sites with one k-point, and to move it there along the highest of those modes, up to three (only the highest of a degenerate set), allowing for a small change in their shape. All keep that one lattice. Each method's own would change its values. There is no dispersion term, spin–orbit coupling, temperature or zero-point expansion of the lattice.", "lab_check": "For modes of heavier atoms, r²SCAN passed a check against 45 measured lines in semiconductors, with none in an oxide. It found no mode for one. Its harmonic values of the rest were 2.0% off on average and 9% at worst, and its changes between defects in one host were 8% off, with the right sign in 269 of the 270 that were over 3%. HSE06 was about 2% off, and PBEsol and RPBE 3 to 4% too low. Over both H and heavier atoms, 45 isotope shifts were 4.6% off. Most of the measured lines were read in abstracts, reviews and tables, and no mode in a gap of the host's bands was among them.", "known_error": "No larger cell was tried in this host. In silicon, a cell of this size with this k-mesh mostly gave wavenumbers up to 3% lower than one of 216 sites, and another structure for H beside Pt or Ag. Harder PAW files at 950 eV changed 115 defects' modes by 0.5% on average and 7% at most. Moving every atom changed three defects' by at most 0.2%. A mode near a band's edge can count as local in one cell and not in another, and one can be missed if it's weakly localised, above all in a gap, or if it lies mostly on a displaced neighbour. Under 1,000 cm⁻¹ HSE06's values, which come from its forces, are now and then rough. ", "definitions": "A local mode here lies outside the perfect crystal's phonon bands (over 1% above their top, or in a gap and 2.5% clear of them), and has at least 30% of its kinetic energy on the light atoms and their neighbours. The defect's other atoms may have modes of their own, which are given apart, and only where they were calculated and lie over 2% above the bands. The point group is that of the atoms within about 3 Å of the defect, to 0.05 Å. Modes that it makes degenerate are given as one, at their mean, since the cell's shape and its k-points can split them, and can lower the point group too. Wavenumbers are harmonic unless they're called anharmonic, and are for each element's commonest isotope. Whether a mode shows in infrared absorption or Raman scattering isn't calculated. A light atom's force constants and own wavenumbers are with every other atom held, along its three principal axes, and aren't lines of a spectrum. Its quartiles are those of the wavenumbers among which its kinetic energy along that axis is shared once all atoms move. Inside the host's bands these are rough, since they rest mostly on the perfect crystal's force constants, and are no sharp lines. A small v is a vacancy.", "structure_in_r²SCAN": {"shape": "One F lies 0.90 Å from a 4-fold site of Te, with 2 Cd at 2.21 Å.", "point_group": "C2v", "atoms_Å": {"F#1": "0.000 0.000 0.000", "Cd#2": "-1.458 -0.804 -1.456", "Cd#3": "1.458 -0.803 1.457", "Cd#4": "-2.006 2.902 2.009", "Cd#5": "2.006 2.899 -2.004"}, "largest_force_left_eV/Å": 0.01}, "electrons_in_r²SCAN": {"net_spin_μB": 0, "least_gap_within_one_spin_at_the_k_point_eV": 2.02, "energies_of_other_net_spins_above_it_unrelaxed_with_64_sites_and_one_k_point_eV": {"2 μB": 1.98}}, "top_of_the_host's_phonon_bands_in_r²SCAN": "158 cm⁻¹, from the force constants of a perfect cell of 216 sites. Those lack the long-range field of the longest longitudinal optical waves, which may lie higher, or in a gap. Without that field a gap among the optical bands can also close, and a mode in it then isn't listed.", "local_modes": [{"r²SCAN_wavenumber_cm⁻¹": 338, "degeneracy": 1, "lies": "113% above the host's phonon bands", "motion": "F#1 moves to and fro between Cd#2 and Cd#3, lengthening one distance as it shortens the other: an asymmetric stretch.", "shares_of_its_kinetic_energy": {"F#1": 0.94, "Cd#2": 0.03, "Cd#3": 0.03}, "moves_for_a_longest_of_1": {"F#1": "0.71 0.00 0.71", "Cd#2": "-0.05 -0.02 -0.05", "Cd#3": "-0.05 0.02 -0.05"}, "changes_of_bonds_with_those_moves": {"F#1–Cd#2": 1.01, "F#1–Cd#3": -1.0}, "direction_of_F#1's_move": "0° from a ⟨110⟩ direction", "by_method_with_64_sites_and_one_k_point_cm⁻¹": {"r²SCAN": 339, "HSE06": 323, "PBEsol": 325, "RPBE": 280}, "methods'_range_as_%_of_their_mean": 18.7}, {"r²SCAN_wavenumber_cm⁻¹": 208, "degeneracy": 1, "lies": "31% above the host's phonon bands", "shares_of_its_kinetic_energy": {"F#1": 0.68, "Cd#2": 0.15, "Cd#3": 0.15}, "moves_for_a_longest_of_1": {"F#1": "0.00 1.00 0.00", "Cd#2": "-0.12 -0.09 -0.12", "Cd#3": "0.12 -0.09 0.12"}, "changes_of_bonds_with_those_moves": {"F#1–Cd#2": 0.55, "F#1–Cd#3": 0.56}, "direction_of_F#1's_move": "0° from a ⟨100⟩ direction", "by_method_with_64_sites_and_one_k_point_cm⁻¹": {"r²SCAN": 211, "HSE06": 202, "PBEsol": 194, "RPBE": 199}, "methods'_range_as_%_of_their_mean": 8.5}], "light_atoms_in_r²SCAN": [{"atom": "F#1", "neighbours_Å": {"Cd#2": 2.212, "Cd#3": 2.212}, "angle_between_them_°": 137, "principal_axes": [{"axis": "-0.71 0.00 -0.71", "force_constant_eV/Å²": 7.48, "own_wavenumber_cm⁻¹": 327, "quartiles_cm⁻¹": [340, 340, 340]}, {"axis": "0.00 -1.00 0.00", "force_constant_eV/Å²": 2.21, "own_wavenumber_cm⁻¹": 178, "quartiles_cm⁻¹": [110, 210, 210]}, {"axis": "-0.71 0.00 0.71", "force_constant_eV/Å²": 0.81, "own_wavenumber_cm⁻¹": 108, "quartiles_cm⁻¹": [100, 110, 110]}]}], "bonds_by_method_with_64_sites_and_one_k_point_Å": {"mean from F#1 to Cd#2 and Cd#3": {"r²SCAN": 2.212, "HSE06": 2.217, "PBEsol": 2.211, "RPBE": 2.274}}, "host_crystal": {"primitive_cell_Å": ["3.2787 -3.2787 0.0000", "-3.2787 0.0000 -3.2787", "3.2787 3.2787 0.0000"], "supercell_matrices": {"64 sites": [[-2, -4, -2], [-2, 0, 2], [-2, 0, -2]]}}, "run_times": ["r²SCAN relaxation, force constants and local modes, in VASP, in the small cell, on a 2×2×2 k-mesh (64 atoms): 3,866 s on 32 vCPUs (AMD EPYC).", "r²SCAN relaxation and displacements, in VASP, in the small cell (64 atoms): 925 s on 32 vCPUs (Intel Xeon).", "HSE06 relaxation and displacements, in VASP, in the small cell (64 atoms): 2,639 s on 32 vCPUs (AMD EPYC).", "PBEsol relaxation and displacements, in VASP, in the small cell (64 atoms): 663 s on 32 vCPUs (Intel Xeon).", "RPBE relaxation and displacements, in VASP, in the small cell (64 atoms): 512 s on 32 vCPUs (AMD EPYC).", "r²SCAN single point at another spin, in VASP, in the small cell (64 atoms): 186 s on 32 vCPUs (AMD EPYC)."]}